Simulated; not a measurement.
{"material": "Pm-3m TaIr₃(110) on P6₃/mmc InSe(0001)", "family": "metals on semiconductors and insulators", "design": {"substrate": "InSe", "film": "TaIr3", "fit": 1}, "method": "One abrupt interface between two stoichiometric slabs in vacuum, at 0 K, with the film strained to the substrate. Indices are on the axes of each space group's standard setting. Each crystal was relaxed beforehand in r²SCAN+rVV10 in VASP. The learned potential PET-MAD ranked its faces and endings, and with D3 chose the arrangement, and but for magnetic metals and some other magnets set the film's thinning and inner displacements and each slab's far face, which DFT holds as they are. r²SCAN+rVV10 in our DFT code (PAW, 480 eV, dipole correction) relaxed up to 6 Å on each side of the interface, and the same atoms of each slab alone, for up to three pairs of endings. The values are those of the pair with the highest work of separation less the cost of its two cuts, which is the potential's less what the bare slabs gain in DFT. Band edges are those of the unstrained bulk crystals in HSE06, plus any spin–orbit shift from r²SCAN in VASP, lined up by the atoms' potentials in each slab's middle, and followed to the interface along any field there.", "check_against_measurements": {"summary": "The barriers were compared with published measurements on 249 pairs, whatever face was measured and with a pair's two barriers related by its measured gap, and were 0.45 eV off for electrons and 0.53 for holes (root mean square), with the largest misses on wide gaps. Their differences between two substrates under one metal beat predicting none, though for electrons only narrowly without the gaps of over 5 eV, but those between two metals on one substrate didn't: they were 0.44 eV off against 0.38, though 70% of those measured at 0.2 eV or more had the right sign. The works were compared with those of 62 pairs, mostly from liquid drops on ceramics or glass and then raised by 28% (the median by which the solid metals' calculated surface energies exceed their liquids' measured surface tensions), and were 0.76 J/m² too high on average, most of all on nitrides, SiC and diamond, and their differences were worse than predicting none (1.04 against 0.54 J/m²). The dipole is unchecked. Where two metals' barriers were calculated to differ by 0.65 eV or more, the measured difference was typically a third of that, so a ranking of metals is the calculation's, and may not hold in real contacts. The 25 electron barriers that were calculated at 0.6 eV or less, with 1.5 eV or more for holes, were 0.5 eV too low on average. About a fifth of the library was added after this comparison: most of its magnets, ordered alloys and semimetals, every crystal of over 24 atoms, and those with Pr, Nd or a noble gas. Eleven electron barriers with those metals, seven of them Cr's, were then 0.77 eV off, or 0.43 without Cr on BN, which was 2.2 eV too low. Three more were stopped unfinished.", "properties": {"electron barrier": {"bar": "missed, with an error in a change of substrate of 0.63 eV, against a bar of 0.40 and 1.31 for predicting no change", "least_change_taken_as_resolved": "0.65 eV"}, "hole barrier": {"bar": "missed, with an error in a change of substrate of 0.80 eV, against a bar of 0.40 and 1.71 for predicting no change", "least_change_taken_as_resolved": "0.8 eV"}}, "failed": {"a barrier's change between two metals on one substrate": "an error of 0.44 eV, against a bar of 0.40 and 0.38 for predicting no change", "work of separation": "an error in a change of 1.04 J/m², against a bar of 0.45 and 0.54 for predicting no change"}}, "known_limit": "Against measurements of liquid metals on crystals with a gap, this method's works of separation did worse than predicting no change. They are those of ideal, clean faces, and can be many times the measured ones, above all on diamond, SiC and nitrides.", "warnings": ["Nothing tests how far the two crystals would react in time, or whether this interface could be grown. Other faces, endings or oxygen contents can give very different values."], "caution": "Some of these results are doubtful; see the notes after them.", "substrate": {"formula": "InSe", "space_group": "P6_3/mmc", "lattice_lengths_A": [4.026, 4.026, 16.911], "face": "(0001)", "cells_in_the_ending": 1, "outer_planes_before_relaxing": "Se, In at 1.3 Å", "on_the_relaxed_bare_face": "each element's outermost atom lies at a depth of 0.0 Å for Se and 1.3 Å for In", "hse06_gap_eV": 1.12, "r2scan_rvv10_gap_without_spin_orbit_coupling_eV": 0.81, "spin_orbit_coupling_included": true, "bare_ionisation_energy_eV": 5.69, "bare_electron_affinity_eV": 4.57}, "film": {"formula": "TaIr3", "space_group": "Pm-3m", "lattice_lengths_A": [3.886, 3.886, 3.886], "face": "(110)", "cells_in_the_ending": 1, "outer_planes_before_relaxing": "Ir₂, TaIr at 1.4 Å, Ir₂ at 2.7 Å", "on_the_relaxed_bare_face": "each element's outermost atom lies at a depth of 0.0 Å for Ir and 1.2 Å for Ta", "note": "The lattice lengths are the unstrained crystal's, and the bare levels the strained film's.", "bare_work_function_eV": 4.78}, "fit": "4 cells of TaIr₃(110) on 6 of InSe(0001), with [001] along [11-20], in 84.2 Å² and 152 atoms; the film is strained by +3.6% and −4.8% in the plane and −0.1% along its normal", "values": {"electron_barrier_eV": 0.1, "hole_barrier_eV": 1.02, "work_of_separation_J_per_m2": 1.25, "shortest_distance_across_A": 2.46, "interface_dipole_eV": 0.12}, "standard_errors": {"electron_barrier_eV": 0.2, "hole_barrier_eV": 0.2, "interface_dipole_eV": 0.2}, "definitions": {"electron_barrier_eV": "The substrate's conduction edge less the Fermi level.", "hole_barrier_eV": "The Fermi level less the substrate's valence edge.", "work_of_separation_J_per_m2": "The energy to part the interface into two relaxed slabs, with the film still strained.", "shortest_distance_across_A": "The shortest distance between an atom of the substrate and one of the film.", "interface_dipole_eV": "How far joining raises the film's levels against the substrate's, from where a common vacuum level puts them.", "standard_errors": "Rough allowances for tied endings, a field in a slab, charge in r²SCAN's bands or a semimetal's gap on the k-mesh. They aren't statistical, and leave out the method's own error."}, "search": ["the learned potential PET-MAD, with D3's dispersion, relaxed 32 placings of 2 pairs of endings, and has a work of separation of 1.48 J/m² for this one", "InSe ends, before relaxing and in one cell of its face, in Se, In at 1.3 Å", "TaIr₃ ends, before relaxing and in one cell of its face, in Ir₂, TaIr at 1.4 Å, Ir₂ at 2.7 Å"], "other_endings": ["in the same DFT with TaIr₃ ending in TaIr, Ir₂ at 1.4 Å, TaIr at 2.7 Å, which ranks 0.29 J/m² behind: electron barrier 0.02 eV, hole barrier 1.10 eV, dipole −0.47 eV and work of separation 0.95 J/m², with a bare work function of 4.12 eV for TaIr₃ and Ir–Se nearest across (its joined cell's furthest atom, of In, moved 0.39 Å; less sure, for charge in r²SCAN's own bands)"], "bonding": "shortest distance across 2.46 Å (Ir–Se, the film's atom first); contacts within 1.17 times their covalent radii and 0.7 Å of both atoms' shortest: Ir–Se 9.5 per nm² at 2.46–2.53 Å", "structure": {"cell_A": [[4.026, 0.0, 0.0], [0.0, 20.918, 0.0], [0.0, 0.0, 50.4]], "symbols": "Se In In Se Se In In Se Se In In Se Se In In Se Se In In Se Se In In Se Se In In Se Se In In Se Se In In Se Se In In Se Se In In Se Se In In Se Se In In Se Se In In Se Se In In Se Se In In Se Se In In Se Se In In Se Ta Ir Ir Ir Ta Ir Ir Ir Ta Ir Ir Ir Ta Ir Ir Ir Ta Ir Ir Ir Ta Ir Ir Ir Ta Ir Ir Ir Ta Ir Ir Ir Ta Ir Ir Ir Ta Ir Ir Ir Ta Ir Ir Ir Ta Ir Ir Ir Ta Ir Ir Ir Ta Ir Ir Ir Ta Ir Ir Ir Ta Ir Ir Ir Ta Ir Ir Ir Ta Ir Ir Ir Ta Ir Ir Ir Ta Ir Ir Ir", "substrate_atoms": 72, "positions_from_the_learned_potential_A": [[0.01, 2.33, 6.87], [2.02, 1.17, 8.14], [2.01, 1.16, 10.93], [0.0, 2.32, 12.2], [2.01, 1.16, 15.33], [0.0, 2.32, 16.6], [0.0, 2.32, 19.39], [2.01, 1.16, 20.66], [0.0, 2.32, 23.79], [2.02, 1.16, 25.0], [2.06, 1.15, 27.76], [0.06, 2.24, 29.12], [2.02, 5.82, 6.87], [0.01, 4.66, 8.14], [0.0, 4.65, 10.93], [2.01, 5.81, 12.2], [0.0, 4.65, 15.33], [2.01, 5.81, 16.6], [2.01, 5.81, 19.39], [0.0, 4.65, 20.66], [2.01, 5.81, 23.79], [4.02, 4.65, 25.06], [3.77, 4.64, 27.89], [1.7, 5.74, 29.35], [0.01, 9.3, 6.87], [2.02, 8.14, 8.14], [2.01, 8.13, 10.93], [0.0, 9.3, 12.2], [2.01, 8.13, 15.33], [0.0, 9.3, 16.6], [0.0, 9.3, 19.39], [2.01, 8.13, 20.66], [0.0, 9.3, 23.79], [2.02, 8.13, 25.05], [2.17, 8.03, 27.9], [0.19, 9.33, 29.1], [2.02, 12.79, 6.87], [0.01, 11.63, 8.14], [0.0, 11.62, 10.93], [2.01, 12.78, 12.2], [0.0, 11.62, 15.33], [2.01, 12.78, 16.6], [2.01, 12.78, 19.39], [0.0, 11.62, 20.66], [2.01, 12.78, 23.79], [4.01, 11.62, 25.0], [0.06, 11.61, 27.76], [2.06, 12.7, 29.12], [0.01, 16.28, 6.87], [2.02, 15.11, 8.14], [2.01, 15.11, 10.93], [0.0, 16.27, 12.2], [2.01, 15.11, 15.33], [0.0, 16.27, 16.6], [0.0, 16.27, 19.39], [2.01, 15.11, 20.66], [0.0, 16.27, 23.79], [2.02, 15.11, 25.07], [2.36, 15.09, 27.9], [0.41, 16.2, 29.36], [2.02, 19.76, 6.87], [0.01, 18.6, 8.14], [0.0, 18.59, 10.93], [2.01, 19.76, 12.2], [0.0, 18.59, 15.33], [2.01, 19.76, 16.6], [2.01, 19.76, 19.39], [0.0, 18.59, 20.66], [2.01, 19.76, 23.79], [4.01, 18.59, 25.05], [4.0, 18.49, 27.9], [1.95, 19.79, 29.1], [3.07, 0.52, 43.53], [3.07, 3.13, 43.53], [1.06, 20.13, 42.38], [1.06, 1.82, 42.38], [3.07, 3.13, 40.92], [3.07, 0.52, 40.94], [1.06, 1.82, 39.55], [1.06, 20.13, 39.55], [3.07, 0.52, 38.18], [3.07, 3.13, 38.18], [1.06, 20.13, 36.8], [1.06, 1.82, 36.81], [3.07, 3.13, 35.41], [3.07, 0.52, 35.43], [1.07, 1.82, 34.07], [1.05, 20.13, 34.07], [3.07, 0.52, 32.61], [3.07, 3.13, 32.72], [1.11, 20.12, 31.41], [0.99, 1.83, 31.4], [3.07, 16.21, 43.53], [3.07, 18.82, 43.53], [1.06, 14.9, 42.38], [1.06, 17.51, 42.38], [3.07, 18.82, 40.92], [3.07, 16.2, 40.94], [1.06, 17.51, 39.55], [1.06, 14.9, 39.55], [3.07, 16.2, 38.18], [3.07, 18.82, 38.18], [1.06, 14.9, 36.8], [1.06, 17.51, 36.81], [3.07, 18.83, 35.41], [3.07, 16.21, 35.43], [1.06, 17.52, 34.08], [1.06, 14.89, 34.09], [3.06, 16.21, 32.64], [3.07, 18.82, 32.72], [1.04, 14.9, 31.42], [1.04, 17.51, 31.42], [3.07, 10.98, 43.53], [3.07, 13.59, 43.53], [1.06, 9.67, 42.38], [1.06, 12.28, 42.38], [3.07, 13.59, 40.92], [3.07, 10.98, 40.94], [1.06, 12.28, 39.55], [1.06, 9.67, 39.55], [3.07, 10.98, 38.18], [3.07, 13.59, 38.18], [1.06, 9.67, 36.8], [1.06, 12.28, 36.81], [3.07, 13.59, 35.41], [3.07, 10.98, 35.43], [1.06, 12.28, 34.07], [1.07, 9.67, 34.07], [3.07, 10.97, 32.61], [3.08, 13.59, 32.72], [1.01, 9.66, 31.41], [1.12, 12.29, 31.4], [3.07, 5.75, 43.53], [3.07, 8.36, 43.53], [1.06, 4.44, 42.38], [1.06, 7.05, 42.38], [3.07, 8.36, 40.92], [3.07, 5.75, 40.94], [1.06, 7.05, 39.55], [1.06, 4.44, 39.55], [3.07, 5.75, 38.18], [3.07, 8.36, 38.18], [1.06, 4.44, 36.8], [1.06, 7.05, 36.81], [3.08, 8.37, 35.41], [3.07, 5.75, 35.43], [1.06, 7.06, 34.08], [1.06, 4.43, 34.09], [3.09, 5.75, 32.64], [3.07, 8.36, 32.72], [1.09, 4.44, 31.42], [1.08, 7.05, 31.42]], "relaxed_positions_A": [[0.01, 2.33, 6.87], [2.02, 1.17, 8.14], [2.01, 1.16, 10.93], [0.0, 2.32, 12.2], [2.01, 1.16, 15.33], [0.0, 2.32, 16.6], [0.0, 2.32, 19.39], [2.01, 1.16, 20.66], [0.0, 2.32, 23.79], [2.02, 1.16, 25.04], [2.1, 1.16, 27.82], [0.1, 2.34, 29.14], [2.02, 5.82, 6.87], [0.01, 4.66, 8.14], [0.0, 4.65, 10.93], [2.01, 5.81, 12.2], [0.0, 4.65, 15.33], [2.01, 5.81, 16.6], [2.01, 5.81, 19.39], [0.0, 4.65, 20.66], [2.01, 5.81, 23.79], [4.02, 4.65, 25.05], [3.83, 4.76, 27.86], [1.76, 5.7, 29.43], [0.01, 9.3, 6.87], [2.02, 8.14, 8.14], [2.01, 8.13, 10.93], [0.0, 9.3, 12.2], [2.01, 8.13, 15.33], [0.0, 9.3, 16.6], [0.0, 9.3, 19.39], [2.01, 8.13, 20.66], [0.0, 9.3, 23.79], [2.01, 8.14, 25.06], [2.3, 7.96, 27.87], [0.31, 9.3, 29.11], [2.02, 12.79, 6.87], [0.01, 11.63, 8.14], [0.0, 11.62, 10.93], [2.01, 12.78, 12.2], [0.0, 11.62, 15.33], [2.01, 12.78, 16.6], [2.01, 12.78, 19.39], [0.0, 11.62, 20.66], [2.01, 12.78, 23.79], [4.02, 11.61, 25.03], [-0.01, 11.6, 27.82], [1.99, 12.78, 29.13], [0.01, 16.28, 6.87], [2.02, 15.11, 8.14], [2.01, 15.11, 10.93], [0.0, 16.27, 12.2], [2.01, 15.11, 15.33], [0.0, 16.27, 16.6], [0.0, 16.27, 19.39], [2.01, 15.11, 20.66], [0.0, 16.27, 23.79], [2.02, 15.11, 25.05], [2.31, 15.2, 27.86], [0.35, 16.17, 29.43], [2.02, 19.76, 6.87], [0.01, 18.6, 8.14], [0.0, 18.59, 10.93], [2.01, 19.76, 12.2], [0.0, 18.59, 15.33], [2.01, 19.76, 16.6], [2.01, 19.76, 19.39], [0.0, 18.59, 20.66], [2.01, 19.76, 23.79], [4.03, 18.6, 25.06], [3.86, 18.43, 27.88], [1.82, 19.77, 29.11], [3.07, 0.5, 43.58], [3.07, 3.11, 43.59], [1.06, 20.12, 42.43], [1.06, 1.8, 42.43], [3.07, 3.12, 40.98], [3.07, 0.5, 40.99], [1.06, 1.81, 39.6], [1.06, 20.11, 39.6], [3.07, 0.5, 38.23], [3.07, 3.12, 38.23], [1.06, 20.11, 36.85], [1.06, 1.81, 36.86], [3.07, 3.11, 35.46], [3.07, 0.5, 35.49], [1.07, 1.8, 34.13], [1.04, 20.12, 34.14], [3.06, 0.5, 32.67], [3.06, 3.12, 32.79], [1.14, 20.11, 31.46], [0.96, 1.81, 31.44], [3.07, 16.19, 43.58], [3.07, 18.8, 43.59], [1.06, 14.89, 42.43], [1.06, 17.49, 42.43], [3.07, 18.8, 40.98], [3.07, 16.19, 40.99], [1.06, 17.5, 39.6], [1.06, 14.88, 39.6], [3.07, 16.19, 38.23], [3.07, 18.8, 38.23], [1.06, 14.88, 36.85], [1.06, 17.5, 36.86], [3.07, 18.81, 35.46], [3.07, 16.19, 35.49], [1.05, 17.5, 34.15], [1.06, 14.88, 34.16], [3.07, 16.19, 32.7], [3.07, 18.8, 32.8], [1.05, 14.87, 31.48], [1.07, 17.49, 31.46], [3.07, 10.96, 43.58], [3.07, 13.57, 43.59], [1.06, 9.66, 42.43], [1.06, 12.26, 42.43], [3.07, 13.58, 40.98], [3.07, 10.96, 40.99], [1.06, 12.27, 39.6], [1.06, 9.65, 39.6], [3.07, 10.96, 38.23], [3.07, 13.57, 38.23], [1.06, 9.65, 36.85], [1.06, 12.27, 36.86], [3.07, 13.57, 35.46], [3.07, 10.96, 35.49], [1.05, 12.26, 34.13], [1.07, 9.66, 34.14], [3.08, 10.96, 32.67], [3.07, 13.58, 32.79], [0.98, 9.65, 31.46], [1.15, 12.27, 31.44], [3.07, 5.73, 43.58], [3.07, 8.34, 43.59], [1.06, 4.43, 42.43], [1.06, 7.03, 42.43], [3.07, 8.35, 40.98], [3.07, 5.73, 40.99], [1.06, 7.04, 39.6], [1.06, 4.42, 39.6], [3.07, 5.73, 38.23], [3.07, 8.35, 38.23], [1.06, 4.42, 36.85], [1.06, 7.04, 36.86], [3.07, 8.35, 35.46], [3.07, 5.73, 35.49], [1.06, 7.04, 34.15], [1.05, 4.42, 34.16], [3.07, 5.73, 32.7], [3.07, 8.34, 32.8], [1.06, 4.41, 31.48], [1.04, 7.03, 31.46]], "largest_force_eV_per_A": 0.057}, "notes_on_the_results": {"warnings": ["The Fermi level has reached r²SCAN's own conduction band, whose carriers hold it back, so the barriers are less sure. The edges are read just behind the relaxed atoms."]}, "run_times": ["structure search with the learned potential PET-MAD and D3 (152 atoms): 260 s on 16 vCPUs (AMD EPYC).", "r²SCAN+rVV10 potentials and edges of a bulk crystal in our DFT code (8 atoms): 8 s on 16 vCPUs (Intel Xeon).", "HSE06 band edges of a bulk crystal in our DFT code (8 atoms): 14 s on 16 vCPUs (Intel Xeon).", "r²SCAN+rVV10 relaxation of a slab in our DFT code, 5 runs (72 to 152 atoms): 80 to 1,532 s each on 16 vCPUs (AMD EPYC, Intel Xeon).", "r²SCAN+rVV10 single point of a slab in our DFT code, 2 runs (152 atoms): 337 to 394 s each on 60 vCPUs (Intel Xeon).", "r²SCAN+rVV10 single point of a slab in our DFT code, 3 runs (72 to 80 atoms): 160 to 249 s each on 16 vCPUs (AMD EPYC, Intel Xeon)."]}